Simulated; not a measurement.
{"property": "ideal strength in uniaxial strain", "host": "ZnO", "host_structure": "wurtzite", "load": "uniaxial strain normal to (1 1 -2 0)", "series": ["Ideal strengths of wurtzite ZnO", "The ideal strength of wurtzite crystals in uniaxial strain normal to (1 1 -2 0)"], "definition": "The crystal is stretched along z, the normal to (1 1 -2 0), with that plane's lattice held, as in a film on a rigid substrate. Its atoms relax, and its planes may slide. The x axis is along [0 0 0 1]. The ideal strength is the first peak of the true stress against the engineering strain, along a path that keeps the cell's periodicity and the symmetry that the load leaves. It is an upper bound for a crystal with no defects, and real ones usually fail far below it.", "method": "r²SCAN, PBEsol and RPBE each relaxed the crystal and followed its own path, in VASP 6.6.1 (a patched build), in a cell of 4 atoms with 3,000 k-points and Gaussian smearing of 0.1 eV. All values are from plane waves to 600 eV and the PAW datasets Zn_GW and O_GW_new. Stresses were corrected for the basis's Pulay stress. An optimiser of ours relaxed whatever the load's symmetry leaves free, until what was left should change the stress by about 1% or 0.02 GPa, though a point, even the peak, can be some 6% high where the crystal is about to give way. The highest point was then nudged, within that symmetry, and relaxed again more tightly. A fall of under 2% or 0.03 GPa isn't counted as a peak. The peak is the highest calculated point, so its strain can be off by half a step, and its stress can be about 2% low. HSE06 is a single point at r²SCAN's peak, on 144 k-points. Its stress is the slope of its energy along that path, with r²SCAN's change to the finer mesh added, so it only estimates its own peak. The runs had no spin. r²SCAN's path was tested near its highest stress, and further back if it was unstable there. The test took the phonons by finite displacements (Phonopy), at the 8 wavevectors of a supercell of 32 atoms with 64 k-points, and long waves in every direction from the elastic constants under that stress. It misses instabilities at other wavevectors, and any that has healed by that strain. Wavevectors are in the conventional cell's reciprocal vectors. A long wave's stiffness isn't given where a phonon at Γ is imaginary. Gaps are those on the k-mesh. There is no spin–orbit coupling, zero-point motion or temperature.", "known_errors": "Values of this sort haven't been checked against measurements. In a sample of cases, a finer k-mesh with less smearing moved most peaks by under 1%, but several metals' by up to 7%. Where a curve pauses, the mesh can also decide whether that pause counts as the first peak, and so change the value severalfold. Single points in a second code, our DFT code, on the same structures gave most peak stresses within 2%, and all over 1 GPa within 6%. Where PBEsol's peak was estimated in the same way as HSE06's, as a test, it missed that functional's own by 1% at the median, but by over 10% in a few cases.", "peak_stress_GPa": {"r2SCAN": 27.6, "PBEsol": 26.3, "RPBE": 19.8, "HSE06": 26.6}, "agreement": "The methods span 7.8 GPa, or 31% of their mean size.", "strain_at_the_peak_percent": {"r2SCAN": 24.0, "PBEsol": 21.0, "RPBE": 21.0}, "how_the_path_ends": {"r2SCAN, PBEsol and RPBE": "The stress passes through a smooth peak."}, "earlier_instability": "In r²SCAN the path becomes unstable at very roughly 18.4% strain and 26.5 GPa, which is 96% of its highest stress, by a long elastic wave that runs along about (0, -1, 0) in x, y and z and moves the atoms along (0, 0, 1), or else by a phonon at Γ, which is imaginary in the same test. The tests place it only between 26.3 and 27.5 GPa. Beyond that the crystal would leave this path. It may fail there, or turn into a less symmetric form that carries more, which wasn't followed.", "peak_stress_over_modulus_under_this_load_r2SCAN": 0.13, "unstrained_crystal": {"space_group": "P6_3mc (186)", "conventional_cell_to_which_the_indices_refer": {"r2SCAN": {"a_ang": 3.24, "c_ang": 5.217, "gamma": 120.0}, "PBEsol": {"a_ang": 3.231, "c_ang": 5.217, "gamma": 120.0}, "RPBE": {"a_ang": 3.32, "c_ang": 5.356, "gamma": 120.0}}, "modulus_under_this_load_from_the_elastic_constants_r2SCAN_GPa": 212, "the_same_from_a_parabola_through_the_path's_first_three_points_r2SCAN_GPa": 214, "structure_r2SCAN": {"cell_ang": [[0.0, 2.806, 1.62], [0.0, -2.806, 1.62], [5.217, 0.0, 0.0]], "atoms_ang": ["Zn -0.008 -0.935 1.620", "Zn 2.601 0.935 1.620", "O 1.974 -0.935 1.620", "O 4.583 0.935 1.620"]}}, "path_r2SCAN": {"columns": ["strain_percent", "stress_GPa", "energy_meV_per_atom", "volume_change_percent", "the_Zn–O_bond_that_stretches_most_ang", "gap_eV"], "rows": ["0.0 | -0.01 | 0.0 | 0.0 | 1.973 | 1.23", "1.2 | 2.51 | 1.2 | 1.2 | 1.981 | 1.21", "3.0 | 6.08 | 7.2 | 3.0 | 1.995 | 1.17", "6.0 | 11.7 | 27.3 | 6.0 | 2.021 | 1.1", "9.0 | 16.6 | 59.3 | 9.0 | 2.051 | 1.04", "12.0 | 20.9 | 101.4 | 12.0 | 2.086 | 0.97", "15.0 | 24.1 | 151.9 | 15.0 | 2.127 | 0.9", "18.0 | 26.3 | 208.3 | 18.0 | 2.175 | 0.85", "21.0 | 27.5 | 268.4 | 21.0 | 2.226 | 0.81", "24.0 | 27.6 | 329.5 | 24.0 | 2.281 | 0.8", "27.0 | 26.9 | 390.2 | 27.0 | 2.341 | 0.81"]}, "tests_of_stability_r2SCAN": {"columns": ["strain_percent", "lowest_phonon", "stiffness_of_the_softest_long_wave_GPa"], "rows": ["12.0 | 2.29 THz at q = (0, 0, 0.5) | 38.9", "18.0 | 1.99 THz at q = (0, 0, 0.5) | 29.1", "21.0 | 0.85i THz at q = (0, 0, 0.5) | –"]}, "path_PBEsol_strain_percent_and_stress_GPa": "0.0 0.0; 1.2 2.4; 3.0 5.89; 6.0 11.3; 9.0 16.1; 12.0 20.2; 15.0 23.3; 18.0 25.3; 21.0 26.3; 24.0 26.2; 27.0 25.4", "path_RPBE_strain_percent_and_stress_GPa": "0.0 -0.01; 1.2 2.04; 3.0 5.03; 6.0 9.58; 9.0 13.5; 12.0 16.5; 15.0 18.6; 18.0 19.6; 21.0 19.8; 24.0 19.0", "at_the_highest_stress_r2SCAN": {"space_group": "Cmc2_1 (36)", "stresses_xx_yy_zz_yz_xz_xy_GPa_tension_positive": [12.1, 13.5, 27.6, 0.0, 0.0, 0.0], "bonds_in_the_cell_with_their_lengths_unstrained_and_here_ang": ["4 Zn–O: 1.97 to 2.28", "2 Zn–O: 1.97 to 2.01", "2 Zn–O: 1.98 to 2.00"], "structure": {"cell_ang": [[0.0, 2.806, 2.009], [0.0, -2.806, 2.009], [5.217, 0.0, 0.0]], "atoms_ang": ["Zn -0.013 -0.895 2.009", "Zn 2.595 0.895 2.009", "O 1.980 -1.021 2.009", "O 4.588 1.021 2.009"]}}, "gaps_there_on_HSE06's_mesh_eV": {"HSE06": 1.86, "r2SCAN": 0.79}, "run_times": ["r²SCAN relaxation of the crystal, in VASP (4 atoms): 609 s on 16 vCPUs (AMD EPYC).", "r²SCAN relaxations along the path, in VASP, 2 runs (4 atoms): 1,208 to 1,436 s each on 16 vCPUs (AMD EPYC, Intel Xeon).", "HSE06 single point at the peak, in VASP (4 atoms): 466 s on 32 vCPUs (Intel Xeon).", "r²SCAN single point at the peak, in VASP (4 atoms): 22 s on 16 vCPUs (AMD EPYC).", "r²SCAN phonons and stiffness of the unstrained crystal, in VASP (32 atoms): 4,024 s on 32 vCPUs (AMD EPYC).", "r²SCAN phonons and stiffness of the strained crystal, in VASP, 3 runs (32 atoms): 5,685 to 6,671 s each on 32 vCPUs (AMD EPYC).", "PBEsol relaxation of the crystal, in VASP (4 atoms): 155 s on 16 vCPUs (AMD EPYC).", "PBEsol relaxations along the path, in VASP (4 atoms): 755 s on 16 vCPUs (AMD EPYC).", "RPBE relaxation of the crystal, in VASP (4 atoms): 67 s on 16 vCPUs (Intel Xeon).", "RPBE relaxations along the path, in VASP (4 atoms): 745 s on 16 vCPUs (AMD EPYC)."]}